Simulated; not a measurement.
{"material": "P4/mbm Nb₃Si₂(111) on P3₁21 Te(10-10)", "family": "metals on semiconductors and insulators", "design": {"substrate": "Te", "film": "Nb3Si2", "fit": 1}, "method": "One abrupt interface between two stoichiometric slabs in vacuum, at 0 K, with the film strained to the substrate. Indices are on the axes of each space group's standard setting. Each crystal was relaxed beforehand in r²SCAN+rVV10 in VASP. The learned potential PET-MAD ranked its faces and endings, and with D3 chose the arrangement, and but for magnetic metals and some other magnets set the film's thinning and inner displacements and each slab's far face, which DFT holds as they are. r²SCAN+rVV10 in our DFT code (PAW, 480 eV, dipole correction) relaxed up to 6 Å on each side of the interface, and the same atoms of each slab alone, for up to three pairs of endings. The values are those of the pair with the highest work of separation less the cost of its two cuts, which is the potential's less what the bare slabs gain in DFT. Band edges are those of the unstrained bulk crystals in HSE06, plus any spin–orbit shift from r²SCAN in VASP, lined up by the atoms' potentials in each slab's middle, and followed to the interface along any field there.", "check_against_measurements": {"summary": "The barriers were compared with published measurements on 249 pairs, whatever face was measured and with a pair's two barriers related by its measured gap, and were 0.45 eV off for electrons and 0.53 for holes (root mean square), with the largest misses on wide gaps. Their differences between two substrates under one metal beat predicting none, though for electrons only narrowly without the gaps of over 5 eV, but those between two metals on one substrate didn't: they were 0.44 eV off against 0.38, though 70% of those measured at 0.2 eV or more had the right sign. The works were compared with those of 62 pairs, mostly from liquid drops on ceramics or glass and then raised by 28% (the median by which the solid metals' calculated surface energies exceed their liquids' measured surface tensions), and were 0.76 J/m² too high on average, most of all on nitrides, SiC and diamond, and their differences were worse than predicting none (1.04 against 0.54 J/m²). The dipole is unchecked. Where two metals' barriers were calculated to differ by 0.65 eV or more, the measured difference was typically a third of that, so a ranking of metals is the calculation's, and may not hold in real contacts. The 25 electron barriers that were calculated at 0.6 eV or less, with 1.5 eV or more for holes, were 0.5 eV too low on average. About a fifth of the library was added after this comparison: most of its magnets, ordered alloys and semimetals, every crystal of over 24 atoms, and those with Pr, Nd or a noble gas. Eleven electron barriers with those metals, seven of them Cr's, were then 0.77 eV off, or 0.43 without Cr on BN, which was 2.2 eV too low. Three more were stopped unfinished.", "properties": {"electron barrier": {"bar": "missed, with an error in a change of substrate of 0.63 eV, against a bar of 0.40 and 1.31 for predicting no change", "least_change_taken_as_resolved": "0.65 eV"}, "hole barrier": {"bar": "missed, with an error in a change of substrate of 0.80 eV, against a bar of 0.40 and 1.71 for predicting no change", "least_change_taken_as_resolved": "0.8 eV"}}, "failed": {"a barrier's change between two metals on one substrate": "an error of 0.44 eV, against a bar of 0.40 and 0.38 for predicting no change", "work of separation": "an error in a change of 1.04 J/m², against a bar of 0.45 and 0.54 for predicting no change"}}, "known_limit": "Against measurements of liquid metals on crystals with a gap, this method's works of separation did worse than predicting no change. They are those of ideal, clean faces, and can be many times the measured ones, above all on diamond, SiC and nitrides.", "warnings": ["Nothing tests how far the two crystals would react in time, or whether this interface could be grown. Other faces, endings or oxygen contents can give very different values."], "caution": "Some of these results are doubtful; see the notes after them.", "substrate": {"formula": "Te", "space_group": "P3_121", "lattice_lengths_A": [4.467, 4.467, 5.95], "face": "(10-10)", "cells_in_the_ending": 1, "outer_planes_before_relaxing": "Te, Te at 1.0 Å, Te at 2.1 Å", "hse06_gap_eV": 0.41, "r2scan_rvv10_gap_without_spin_orbit_coupling_eV": 0.34, "spin_orbit_coupling_included": true, "bare_ionisation_energy_eV": 4.7, "bare_electron_affinity_eV": 4.29}, "film": {"formula": "Nb3Si2", "space_group": "P4/mbm", "lattice_lengths_A": [6.72, 6.72, 3.497], "face": "(111)", "cells_in_the_ending": 1, "outer_planes_before_relaxing": "NbSi, Nb₄ at 1.0 Å, NbSi at 1.8 Å, Si₂ at 2.4 Å", "on_the_relaxed_bare_face": "each element's outermost atom lies at a depth of 0.0 Å for Si and 0.1 Å for Nb", "note": "The lattice lengths are the unstrained crystal's, and the bare levels the strained film's.", "bare_work_function_eV": 4.14}, "fit": "2 cells of Nb₃Si₂(111) on 4 of Te(10-10), with [10-1] along [1-21-3], in 106.3 Å² and 172 atoms; the film is strained by −1.7% and −3.5% in the plane and +2.0% along its normal", "values": {"electron_barrier_eV": 0.32, "hole_barrier_eV": 0.09, "work_of_separation_J_per_m2": 2.55, "shortest_distance_across_A": 2.57, "interface_dipole_eV": -0.47}, "standard_errors": {}, "definitions": {"electron_barrier_eV": "The substrate's conduction edge less the Fermi level.", "hole_barrier_eV": "The Fermi level less the substrate's valence edge.", "work_of_separation_J_per_m2": "The energy to part the interface into two relaxed slabs, with the film still strained.", "shortest_distance_across_A": "The shortest distance between an atom of the substrate and one of the film.", "interface_dipole_eV": "How far joining raises the film's levels against the substrate's, from where a common vacuum level puts them."}, "search": ["the learned potential PET-MAD, with D3's dispersion, relaxed 48 placings of 3 pairs of endings, and has a work of separation of 2.85 J/m² for this one", "Te ends, before relaxing and in one cell of its face, in Te, Te at 1.0 Å, Te at 2.1 Å", "Nb₃Si₂ ends, before relaxing and in one cell of its face, in NbSi, Nb₄ at 1.0 Å, NbSi at 1.8 Å, Si₂ at 2.4 Å"], "other_endings": ["in the same DFT with Nb₃Si₂ ending in Si, Nb₄ at 0.7 Å, NbSi at 1.5 Å, Si₂ at 2.1 Å, which ranks 0.50 J/m² behind: electron barrier 0.32 eV, hole barrier 0.09 eV, dipole −0.28 eV and work of separation 2.10 J/m², with a bare work function of 4.34 eV for Nb₃Si₂ and Si–Te nearest across (its joined cell's furthest atom, of Te, moved 3.49 Å; less sure, for a rearranged joined cell and the start of a reaction or of mixing)", "in the same DFT with Nb₃Si₂ ending in Si₂, NbSi at 0.6 Å, Nb₄ at 1.4 Å, NbSi at 2.2 Å, which ranks 0.96 J/m² behind: electron barrier 0.53 eV, hole barrier −0.12 eV, dipole −0.03 eV and work of separation 1.59 J/m², with a bare work function of 4.79 eV for Nb₃Si₂ and Si–Te nearest across (its joined cell's furthest atom, of Te, moved 2.83 Å; less sure, for charge in r²SCAN's own bands, a negative barrier, a rearranged joined cell and the start of a reaction or of mixing)"], "bonding": "shortest distance across 2.57 Å (Si–Te, the film's atom first); contacts within 1.17 times their covalent radii and 0.7 Å of both atoms' shortest: Si–Te 1.9 per nm² at 2.57–2.63 Å, Nb–Te 19.8 per nm² at 2.65–3.02 Å", "structure": {"cell_A": [[4.467, 5.95, 0.0], [-13.4, 5.95, 0.0], [0.0, 0.0, 50.4]], "symbols": "Te Te Te Te Te Te Te Te Te Te Te Te Te Te Te Te Te Te Te Te Te Te Te Te Te Te Te Te Te Te Te Te Te Te Te Te Te Te Te Te Te Te Te Te Te Te Te Te Te Te Te Te Te Te Te Te Te Te Te Te Te Te Te Te Te Te Te Te Te Te Te Te Si Si Nb Si Nb Nb Nb Nb Si Nb Si Si Nb Si Nb Nb Nb Nb Si Nb Si Si Nb Si Nb Nb Nb Nb Si Nb Si Si Nb Si Nb Nb Nb Nb Si Nb Si Si Nb Si Nb Nb Nb Nb Si Nb Si Si Nb Si Nb Nb Nb Nb Si Nb Si Si Nb Si Nb Nb Nb Nb Si Nb Si Si Nb Si Nb Nb Nb Nb Si Nb Si Si Nb Si Nb Nb Nb Nb Si Nb Si Si Nb Si Nb Nb Nb Nb Si Nb", "substrate_atoms": 72, "positions_from_the_learned_potential_A": [[-6.18, 5.84, 6.77], [-7.86, 7.85, 7.68], [-6.12, 9.83, 8.79], [-8.36, 5.94, 10.69], [-5.65, 7.93, 11.7], [-8.34, 9.92, 12.73], [-6.11, 5.95, 14.54], [-7.88, 7.93, 15.57], [-6.11, 9.92, 16.6], [-8.34, 5.95, 18.41], [-5.65, 7.93, 19.44], [-8.34, 9.92, 20.46], [-6.11, 5.95, 22.28], [-7.88, 7.93, 23.31], [-5.7, 10.44, 24.62], [-8.72, 6.76, 25.63], [-6.51, 7.77, 28.37], [-8.11, 10.6, 28.95], [-1.72, 5.84, 6.77], [-3.4, 7.85, 7.68], [-6.12, 3.88, 8.79], [-3.89, 5.94, 10.69], [-1.18, 7.93, 11.7], [-8.34, 3.97, 12.73], [-1.64, 5.95, 14.54], [-3.42, 7.93, 15.57], [-6.11, 3.97, 16.6], [-3.87, 5.95, 18.41], [-1.18, 7.93, 19.44], [-8.34, 3.97, 20.46], [-1.64, 5.95, 22.28], [-3.42, 7.93, 23.31], [-5.66, 4.52, 24.59], [-4.29, 6.81, 25.7], [-1.42, 6.42, 29.05], [-3.46, 9.46, 27.87], [-10.65, 5.84, 6.77], [1.07, 1.9, 7.68], [2.82, 3.88, 8.79], [-12.83, 5.94, 10.69], [-10.12, 7.93, 11.7], [0.59, 3.97, 12.73], [-10.57, 5.95, 14.54], [1.05, 1.98, 15.57], [2.83, 3.97, 16.6], [-12.81, 5.95, 18.41], [-10.12, 7.93, 19.44], [0.59, 3.97, 20.46], [-10.57, 5.95, 22.28], [1.05, 1.98, 23.31], [2.95, 4.1, 24.39], [-13.07, 6.19, 25.98], [-10.26, 6.94, 28.43], [1.78, 4.74, 28.43], [2.75, 5.84, 6.77], [-3.4, 1.9, 7.68], [-1.65, 3.88, 8.79], [0.57, 5.94, 10.69], [-1.18, 1.98, 11.7], [-3.87, 3.97, 12.73], [2.83, 5.95, 14.54], [-3.42, 1.98, 15.57], [-1.64, 3.97, 16.6], [0.59, 5.95, 18.41], [-1.18, 1.98, 19.44], [-3.87, 3.97, 20.46], [2.83, 5.95, 22.28], [-3.42, 1.98, 23.31], [-1.25, 4.49, 24.59], [0.27, 6.7, 25.64], [-1.36, 2.04, 27.19], [-3.89, 3.71, 28.39], [-9.12, 10.39, 43.61], [-8.58, 8.15, 43.63], [-11.04, 8.72, 42.96], [-6.89, 5.06, 42.98], [-6.54, 7.5, 42.17], [-12.14, 6.07, 42.17], [-3.82, 8.94, 42.09], [-9.09, 6.15, 42.09], [-6.15, 10.01, 41.71], [-8.57, 9.35, 41.11], [-4.45, 6.91, 40.7], [-10.59, 7.62, 40.7], [-6.4, 5.19, 40.27], [-8.86, 4.53, 40.04], [-8.49, 7.0, 39.3], [3.79, 5.52, 39.31], [-5.88, 8.46, 39.3], [-11.12, 5.54, 39.31], [-8.16, 9.47, 38.58], [-10.6, 8.81, 38.31], [-6.42, 6.38, 37.88], [0.82, 1.13, 37.87], [-8.38, 4.66, 37.42], [-6.37, 9.96, 37.13], [-10.48, 6.47, 36.44], [-4.9, 7.96, 36.44], [-7.85, 7.92, 36.43], [-8.64, 10.98, 36.44], [-10.12, 8.94, 35.74], [-5.87, 5.31, 35.45], [-8.4, 5.85, 35.0], [-7.85, 3.59, 35.0], [-5.89, 10.08, 34.54], [-8.34, 9.43, 34.29], [-12.47, 5.93, 33.55], [-6.88, 7.45, 33.57], [-9.84, 7.4, 33.55], [2.76, 4.48, 33.57], [1.28, 2.45, 32.86], [-7.87, 4.76, 32.59], [-10.36, 5.34, 32.12], [-5.33, 9.02, 32.06], [-7.92, 9.56, 31.75], [-10.35, 8.89, 31.29], [3.39, 5.46, 30.74], [-8.76, 6.92, 30.71], [-11.9, 6.81, 30.76], [-5.95, 6.91, 30.81], [-7.3, 4.94, 29.87], [-5.44, 10.24, 29.77], [-2.42, 7.42, 43.61], [-1.88, 5.17, 43.63], [-4.34, 5.74, 42.96], [-0.19, 2.08, 42.98], [0.16, 4.52, 42.17], [-5.44, 3.09, 42.17], [2.88, 5.97, 42.09], [-2.39, 3.17, 42.09], [0.55, 7.03, 41.71], [-1.87, 6.37, 41.11], [2.25, 3.94, 40.7], [-3.89, 4.64, 40.7], [0.3, 2.21, 40.27], [-2.16, 1.55, 40.04], [-1.79, 4.03, 39.3], [-2.91, 8.49, 39.31], [0.82, 5.49, 39.3], [-4.42, 2.57, 39.31], [-1.46, 6.5, 38.58], [-3.9, 5.83, 38.31], [0.28, 3.41, 37.88], [-5.88, 4.11, 37.87], [-1.68, 1.68, 37.42], [0.33, 6.98, 37.13], [-3.78, 3.5, 36.44], [1.8, 4.99, 36.44], [-1.15, 4.94, 36.43], [-1.94, 8.0, 36.44], [-3.42, 5.96, 35.74], [0.83, 2.34, 35.45], [-1.7, 2.87, 35.01], [-1.14, 0.61, 34.99], [0.81, 7.11, 34.55], [-1.64, 6.45, 34.32], [-5.76, 2.95, 33.58], [-0.19, 4.46, 33.58], [-3.14, 4.41, 33.58], [-3.93, 7.48, 33.57], [-5.42, 5.43, 32.91], [-1.18, 1.81, 32.58], [-3.66, 2.35, 32.11], [1.33, 6.04, 32.13], [-1.22, 6.57, 31.82], [-3.66, 5.92, 31.38], [-3.2, 8.34, 30.57], [-2.15, 3.97, 30.66], [-5.2, 3.87, 30.85], [0.71, 3.95, 30.83], [-0.64, 1.99, 29.82], [1.29, 7.22, 29.77]], "relaxed_positions_A": [[-6.18, 5.84, 6.77], [-7.86, 7.85, 7.68], [-6.12, 9.83, 8.79], [-8.36, 5.94, 10.69], [-5.65, 7.93, 11.7], [-8.34, 9.92, 12.73], [-6.11, 5.95, 14.54], [-7.88, 7.93, 15.57], [-6.11, 9.92, 16.6], [-8.34, 5.95, 18.41], [-5.65, 7.93, 19.44], [-8.34, 9.92, 20.46], [-6.11, 5.95, 22.28], [-7.88, 7.93, 23.31], [-5.79, 10.35, 24.52], [-8.58, 6.67, 25.57], [-6.43, 7.83, 28.35], [-8.09, 10.64, 28.97], [-1.72, 5.84, 6.77], [-3.4, 7.85, 7.68], [-6.12, 3.88, 8.79], [-3.89, 5.94, 10.69], [-1.18, 7.93, 11.7], [-8.34, 3.97, 12.73], [-1.64, 5.95, 14.54], [-3.42, 7.93, 15.57], [-6.11, 3.97, 16.6], [-3.87, 5.95, 18.41], [-1.18, 7.93, 19.44], [-8.34, 3.97, 20.46], [-1.64, 5.95, 22.28], [-3.42, 7.93, 23.31], [-5.75, 4.37, 24.46], [-4.13, 6.68, 25.6], [-1.41, 6.42, 29.06], [-3.46, 9.47, 27.87], [-10.65, 5.84, 6.77], [1.07, 1.9, 7.68], [2.82, 3.88, 8.79], [-12.83, 5.94, 10.69], [-10.12, 7.93, 11.7], [0.59, 3.97, 12.73], [-10.57, 5.95, 14.54], [1.05, 1.98, 15.57], [2.83, 3.97, 16.6], [-12.81, 5.95, 18.41], [-10.12, 7.93, 19.44], [0.59, 3.97, 20.46], [-10.57, 5.95, 22.28], [1.05, 1.98, 23.31], [2.89, 4.03, 24.28], [-12.93, 6.13, 26.04], [-10.22, 6.94, 28.41], [1.83, 4.78, 28.46], [2.75, 5.84, 6.77], [-3.4, 1.9, 7.68], [-1.65, 3.88, 8.79], [0.57, 5.94, 10.69], [-1.18, 1.98, 11.7], [-3.87, 3.97, 12.73], [2.83, 5.95, 14.54], [-3.42, 1.98, 15.57], [-1.64, 3.97, 16.6], [0.59, 5.95, 18.41], [-1.18, 1.98, 19.44], [-3.87, 3.97, 20.46], [2.83, 5.95, 22.28], [-3.42, 1.98, 23.31], [-1.33, 4.41, 24.5], [0.33, 6.67, 25.57], [-1.18, 2.06, 27.17], [-3.92, 3.7, 28.43], [-9.16, 10.41, 43.64], [-8.62, 8.17, 43.66], [-11.08, 8.74, 42.98], [-6.93, 5.08, 43.01], [-6.58, 7.52, 42.19], [-12.18, 6.09, 42.2], [-3.86, 8.96, 42.12], [-9.13, 6.17, 42.11], [-6.19, 10.03, 41.74], [-8.61, 9.37, 41.14], [-4.49, 6.93, 40.72], [-10.63, 7.64, 40.72], [-6.44, 5.21, 40.29], [-8.9, 4.55, 40.06], [-8.53, 7.02, 39.33], [3.75, 5.54, 39.33], [-5.92, 8.49, 39.32], [-11.16, 5.56, 39.33], [-8.2, 9.49, 38.6], [-10.64, 8.83, 38.33], [-6.46, 6.41, 37.9], [0.78, 1.16, 37.9], [-8.42, 4.68, 37.45], [-6.41, 9.98, 37.16], [-10.52, 6.5, 36.46], [-4.94, 7.98, 36.46], [-7.89, 7.94, 36.46], [-8.68, 11.0, 36.46], [-10.16, 8.96, 35.76], [-5.91, 5.33, 35.48], [-8.43, 5.89, 35.02], [-7.88, 3.62, 35.03], [-5.92, 10.11, 34.57], [-8.36, 9.46, 34.3], [-12.49, 5.96, 33.57], [-6.89, 7.48, 33.58], [-9.86, 7.41, 33.59], [2.74, 4.53, 33.61], [1.26, 2.48, 32.89], [-7.86, 4.81, 32.59], [-10.37, 5.36, 32.16], [-5.3, 9.04, 32.07], [-7.92, 9.6, 31.77], [-10.36, 8.94, 31.34], [3.41, 5.52, 30.75], [-8.79, 6.95, 30.75], [-11.87, 6.86, 30.77], [-5.96, 6.95, 30.81], [-7.32, 4.96, 29.9], [-5.43, 10.29, 29.78], [-2.46, 7.44, 43.64], [-1.92, 5.19, 43.66], [-4.38, 5.76, 42.98], [-0.23, 2.1, 43.01], [0.12, 4.55, 42.19], [-5.48, 3.11, 42.2], [2.84, 5.99, 42.12], [-2.43, 3.19, 42.11], [0.51, 7.06, 41.74], [-1.92, 6.39, 41.14], [2.21, 3.96, 40.72], [-3.93, 4.66, 40.72], [0.26, 2.23, 40.29], [-2.2, 1.57, 40.06], [-1.83, 4.05, 39.33], [-2.95, 8.51, 39.33], [0.78, 5.51, 39.32], [-4.46, 2.59, 39.33], [-1.5, 6.52, 38.6], [-3.94, 5.85, 38.33], [0.24, 3.43, 37.9], [-5.92, 4.13, 37.9], [-1.72, 1.7, 37.45], [0.29, 7.01, 37.16], [-3.82, 3.52, 36.46], [1.76, 5.01, 36.46], [-1.19, 4.96, 36.46], [-1.98, 8.03, 36.46], [-3.47, 5.98, 35.76], [0.79, 2.36, 35.48], [-1.73, 2.9, 35.03], [-1.17, 0.63, 35.02], [0.77, 7.13, 34.59], [-1.67, 6.47, 34.33], [-5.78, 2.98, 33.59], [-0.21, 4.48, 33.6], [-3.16, 4.43, 33.61], [-3.94, 7.52, 33.6], [-5.43, 5.48, 32.94], [-1.18, 1.83, 32.6], [-3.66, 2.39, 32.15], [1.32, 6.07, 32.16], [-1.21, 6.61, 31.84], [-3.66, 5.95, 31.4], [-3.2, 8.34, 30.51], [-2.12, 3.99, 30.69], [-5.17, 3.91, 30.88], [0.7, 3.99, 30.84], [-0.61, 2.05, 29.74], [1.31, 7.27, 29.79]], "largest_force_eV_per_A": 0.052}, "notes_on_the_results": {"warnings": ["The joined cell has rearranged, moving an atom of Te in Te by 2.4 Å, and another search could end elsewhere.", "The crystals have begun to react or mix, and the values include that. These atoms have lost at least half of their shortest bonds to their own crystal, and are bonded to the other: 2 Te of Te (from Te to Nb)."]}, "run_times": ["structure search with the learned potential PET-MAD and D3 (172 atoms): 349 s on 16 vCPUs (Intel Xeon).", "r²SCAN+rVV10 potentials and edges of a bulk crystal in our DFT code (3 atoms): 4 s on 16 vCPUs (AMD EPYC).", "HSE06 band edges of a bulk crystal in our DFT code (3 atoms): 7 s on 16 vCPUs (AMD EPYC).", "r²SCAN+rVV10 relaxation of a slab in our DFT code, 7 runs (72 to 172 atoms): 100 to 1,096 s each on 16 vCPUs (AMD EPYC).", "r²SCAN+rVV10 single point of a slab in our DFT code, 3 runs (172 atoms): 184 to 320 s each on 60 vCPUs (AMD EPYC, Intel Xeon).", "r²SCAN+rVV10 single point of a slab in our DFT code, 4 runs (72 to 100 atoms): 77 to 110 s each on 16 vCPUs (AMD EPYC, Intel Xeon)."]}